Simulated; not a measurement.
{"property": "nucleation of a metal on a surface: a small cluster, flat against heaped", "metal": "In", "atoms": 3, "substrate": "hydroxylated monoclinic HfO₂(-111), with 2.3 terminal OH and 2.3 bridging OH per nm²", "series": ["In clusters on hydroxylated monoclinic HfO₂(-111), with 2.3 terminal OH and 2.3 bridging OH per nm², by the number of atoms", "Clusters of 3 atoms on hydroxylated monoclinic HfO₂(-111), with 2.3 terminal OH and 2.3 bridging OH per nm², by the metal", "Clusters of 3 In atoms, by the substrate"], "slab": "The slab was cut from the bulk crystal, with 3 trilayers, of which the lowest is held. Water was split on it, at places that were sought with the learned potential PET-MAD and ranked in r²SCAN+rVV10. Its back has the same ending, which is held too. Its cell has 126 atoms. A terminal OH can lean over to bridge two Hf at almost no change of energy, so an adsorbate can move it. On the like face of ZrO₂ every OH is bridging.", "method": "Plane-wave PAW DFT, with a dipole correction, a 2×2 k-mesh and 0.03 eV of Gaussian smearing, from which the energies are extrapolated to none. r²SCAN+rVV10 (cutoff 570 eV) chose the structures. PBEsol (510 eV) and rev-vdW-DF2 (510 eV) relaxed those again wherever they give a value, with no wider search. All are on r²SCAN+rVV10's lattice. In the DFT code each final energy had a search for lower electronic states with collinear spins, which doesn't try every magnetic order. There is no spin–orbit, zero-point or thermal term, and no vibrations were calculated. The free atom is in each method's lowest state, which needn't be the real atom's.", "search": "The learned potentials PET-MAD-S v1.6.0 and PET-OMat-S v1.0.0 (with D3) and a third one relaxed 370 random, grown and altered starts, and any that split or came within 4.3 Å of its periodic image was dropped. r²SCAN+rVV10 at 450 eV on a 1×1 k-mesh shifted off Γ began to relax 19 of their low structures, and went on with 9, of which 2 had the full settings. A potential also chose some of the relaxations' steps, but every structure here ends on DFT's own forces (at most 0.06 eV/Å, or 0.08 in the other relaxed methods).", "definitions": "A cluster is heaped if an atom sits on top of others, or stands over 1.2 Å above one and clearly further from the slab, so an upright one counts. Any other is called flat, and can be tilted, puckered or even three-dimensional. Either may be a saddle. One under which a bond of the slab has parted counts apart, as reacted. Reactions, alloying and defects weren't searched for. But for their difference, the energies are of the lower of flat and heaped, and a positive binding is a gain.", "known_errors": "This method missed our own marks against measurements. In r²SCAN+rVV10, dimers' binding on metals had a median error of 47% (0.09 eV; always guessing the measured median gives 34%), too strong in 6 of 14, with the right sign in 10 of 11 changes over 0.1 eV. Lone atoms' binding, nearly all on metals, had a median error of 26% (0.53 eV; always guessing the measured median gives 15%), too strong in 21 of 26, with the right sign in 48 of 62 changes over 0.1 eV. Whether the flat cluster of six is the lower gave the observed wetting in 50 of 59 pairs, and wrongly said 'wets' in 9 and 'does not wet' in 0, while guessing that metals alone are wetted gets 50. No nitride, silica or passivated face was among these. A search of twice the effort from another seed, on 25 random pairs of this sort, ended over 0.1 eV lower for 8 of 129 structures and as much higher for 1 (by at most 1.2 eV, or 11% of that one's binding against free atoms). It found 6 forms that the first hadn't, and missed 3. With a denser mesh (and a metal one layer thicker) or a wider sheet, the binding per atom of 12 clusters of four against free atoms moved by at most 0.09 eV (2%). Heaped less flat moved by at most 0.11 eV (10% of its mean size), but for one case whose new search missed the lowest heap, by 2.0 eV.", "energies_eV": {"heaped less flat, for the whole cluster (positive if flat is lower)": {"r²SCAN+rVV10": 0.34, "PBEsol": 0.22, "rev-vdW-DF2": 0.23}, "binding per atom, against lone adatoms": {"r²SCAN+rVV10": 0.21, "PBEsol": 0.31, "rev-vdW-DF2": 0.23}, "binding of the last atom, against a lone adatom": {"r²SCAN+rVV10": 0.4, "PBEsol": 0.45, "rev-vdW-DF2": 0.31}, "binding per atom, against free atoms": {"r²SCAN+rVV10": 1.83, "PBEsol": 1.72, "rev-vdW-DF2": 1.6}}, "agreement_on_the_sign": {"heaped less flat, for the whole cluster (positive if flat is lower)": "all 3 methods agree", "binding per atom, against lone adatoms": "all 3 methods agree"}, "structures_in_r²SCAN+rVV10": {"surface_cell_ang": [[11.87, 0.0], [-4.94, 11.03]], "flat": {"shape": "planar", "raised_atoms": 0, "distances_between_neighbours_ang": [3.07, 3.1], "each_atom's_nearest_in_the_slab_ang": ["O 2.53", "O 2.56, O 2.56, H 2.85", "O 2.38, O 2.38"], "heights_over_the_clean_slab's_highest_atom_but_H_ang": [1.18, 0.86, 0.96], "largest_move_of_a_slab_atom_but_H_ang": 0.27, "bader_charge_e": 0.58, "atoms'_Hirshfeld_moments_muB": [0.5, 0.1, 0.0], "moment_of_the_cell_muB": 1.0, "highest_filled_and_lowest_empty_level_on_the_mesh_from_the_vacuum_eV": [-3.92, -2.92], "binding_within_the_cluster_lifted_off_and_frozen_eV": 2.8, "binding_of_that_frozen_cluster_to_the_slab_eV": 2.68, "distance_to_its_periodic_image_ang": 6.5, "atoms_from_its_middle_ang": ["In 2.81 -0.09 0.18", "In -0.14 -0.85 -0.14", "In -2.67 0.94 -0.04"], "nearest_slab_atoms_ang": ["O -2.70 0.58 -2.39", "O -4.85 0.52 -0.92", "O 2.74 0.81 -2.18", "O -0.24 -0.86 -2.70", "O 0.54 -3.18 -0.96", "H 1.38 -3.23 -0.49", "O -0.08 1.71 -1.63", "H -5.64 0.72 -0.40", "Hf 3.83 -1.15 -2.58", "Hf -1.77 2.57 -2.67"]}, "heaped": {"shape": "planar", "raised_atoms": 1, "distances_between_neighbours_ang": [2.98, 3.1, 3.37], "each_atom's_nearest_in_the_slab_ang": ["O 2.48", "O 2.40, O 2.56", "H 2.69, O 2.73"], "heights_over_the_clean_slab's_highest_atom_but_H_ang": [1.11, 0.78, 2.08], "largest_move_of_a_slab_atom_but_H_ang": 0.19, "bader_charge_e": 0.41, "atoms'_Hirshfeld_moments_muB": [0.3, 0.1, 0.3], "moment_of_the_cell_muB": 1.0, "highest_filled_and_lowest_empty_level_on_the_mesh_from_the_vacuum_eV": [-3.8, -3.13], "binding_within_the_cluster_lifted_off_and_frozen_eV": 3.1, "binding_of_that_frozen_cluster_to_the_slab_eV": 2.04, "distance_to_its_periodic_image_ang": 8.7, "atoms_from_its_middle_ang": ["In 1.82 -0.25 -0.21", "In -1.40 -1.20 -0.54", "In -0.42 1.45 0.76"], "nearest_slab_atoms_ang": ["O -0.16 -3.12 -1.28", "O 1.98 0.80 -2.45", "O -0.98 -0.85 -3.05", "H -0.29 2.61 -1.66", "O -0.81 1.78 -1.92", "H 0.70 -3.15 -0.84", "Hf -3.05 -1.44 -3.14", "Hf 3.11 -1.17 -2.92", "H 1.25 3.93 -0.81"]}}, "lone_adatom": {"binding_against_the_free_atom_eV": {"r²SCAN+rVV10": 1.61, "PBEsol": 1.41, "rev-vdW-DF2": 1.37}, "in_r²SCAN+rVV10": {"each_atom's_nearest_in_the_slab_ang": ["O 2.39, O 2.44"], "heights_over_the_clean_slab's_highest_atom_but_H_ang": [0.97], "largest_move_of_a_slab_atom_but_H_ang": 0.35, "bader_charge_e": 0.35, "atoms'_Hirshfeld_moments_muB": [0.4], "moment_of_the_cell_muB": 1.0, "highest_filled_and_lowest_empty_level_on_the_mesh_from_the_vacuum_eV": [-3.66, -2.4]}}, "free_atom's_unpaired_electrons": {"r²SCAN+rVV10": 1.0, "PBEsol": 1.0, "rev-vdW-DF2": 1.0, "HSE06+D3(BJ)": 1.0}, "clean_slab_in_r²SCAN+rVV10": {"band_edges_from_the_vacuum_on_a_2x2_mesh_through_Gamma_eV": [-7.01, -2.15]}, "other_runs": "Those of the lone adatom, the clean slab and the other references are in this pair's record of two atoms, and each smaller cluster's in its own.", "run_times": ["relaxations with a learned potential, and not DFT, 4 runs (129 atoms): 1 to 27 s each on one shared H100.", "search for a cluster's structures on the learned potential PET-MAD-S v1.6.0 (129 atoms): 735 s on 8 vCPUs (Intel Xeon).", "search for a cluster's structures on the learned potential PET-OMat-S v1.0.0 (129 atoms): 909 s on 8 vCPUs (AMD EPYC).", "r²SCAN+rVV10 points of a first look at a cluster, in the DFT code, 10 runs (129 atoms): 13 to 24 s each on one H100.", "r²SCAN+rVV10 points of a first look at a cluster (first steps chosen on PET-MAD-S v1.6.0, corrected to them), in the DFT code, 7 runs (129 atoms): 26 to 29 s each on one H100.", "r²SCAN+rVV10 points of a first look at a cluster (first steps chosen on PET-OMat-S v1.0.0, corrected to them), in the DFT code, 2 runs (129 atoms): 29 to 31 s each on one H100.", "r²SCAN+rVV10 points that relax a cluster, in the DFT code, 5 runs (129 atoms): 10 to 27 s each on one H100.", "r²SCAN+rVV10 points that relax a cluster (first steps chosen on PET-MAD-S v1.6.0, corrected to them), in the DFT code, 3 runs (129 atoms): 49 to 85 s each on one H100.", "r²SCAN+rVV10 points that relax a cluster (first steps chosen on PET-OMat-S v1.0.0, corrected to them), in the DFT code (129 atoms): 62 s on one H100.", "r²SCAN+rVV10 points that relax a cluster, with the search for lower states, in the DFT code, 2 runs (129 atoms): 55 to 67 s each on one H100.", "PBEsol points that relax a cluster, with the search for lower states, in the DFT code, 2 runs (129 atoms): 38 to 41 s each on one H100.", "rev-vdW-DF2 points that relax a cluster, with the search for lower states, in the DFT code, 2 runs (129 atoms): 41 s each on one H100.", "r²SCAN+rVV10 single points of a cluster lifted off its slab, with the search for lower states, in the DFT code, 2 runs (3 atoms): 11 to 16 s each on one H100."]}